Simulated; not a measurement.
{"formula": "BaNi4Sb2", "space_group": "R-3m", "property": "Bader charges", "method": {"name": "r²SCAN, with Bader's analysis of the density", "program": "our DFT code", "known_error": "In our tests on over 100 crystals, our DFT code's and VASP's mean charges of an element differed by 0.01 e in the median, and by about 0.3 e at most, in perchlorates, where our DFT code's match a calculation with all the electrons."}, "notes": ["Sites are numbered by element in the order of the structure's list, and are given only where an element's atoms differ by 0.05 e or more.", "A Bader charge is not an oxidation state: in a salt it's usually smaller, and in an alloy it also counts how the atoms share the space.", "Our own script averages the atoms' charges, and gives any maximum of the density on a bond between two like atoms of a non-metal or metalloid to those atoms.", "Electrons between the atoms, as in an electride, count as an atom's unless the density has a maximum there.", "The values leave out spin–orbit coupling."], "values": {"mean_charges_e": {"Ba": 1.16, "Ni": -0.12, "Sb": -0.34}, "charges_of_unlike_sites_e": {"Ni1": -0.04, "Ni2": -0.21}, "mean_basin_volumes_Å3": {"Ba": 28.5, "Ni": 12.9, "Sb": 26.3}}, "structure": {"cell": {"a": 4.166, "c": 26.471}, "sites": [["Ba", "3a", 0, 0, 0], ["Ni", "6c", 0, 0, 0.1456], ["Ni", "6c", 0, 0, 0.4544], ["Sb", "6c", 0, 0, 0.2401]], "relaxed_in": "r²SCAN", "starting_structure": "a guess, made by putting other elements into a known structure and scaling its cell"}, "ground_state": {"method": "r²SCAN", "program": "our DFT code", "energy_above_hull_meV_per_atom": 53, "magnetic_order": "none"}, "run_times": {"this_property": ["Our DFT code, r²SCAN single point with Bader charges (7 atoms, 722 k-points): 24 s on 4 vCPUs (AMD EPYC)."]}}